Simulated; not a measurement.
{"material": "Pm-3m ScF₃(110) on P31c Si₃N₄(10-10)", "family": "junctions of semiconductors and insulators", "design": {"substrate": "Si3N4 P31c", "film": "ScF3", "fit": 1}, "method": "One abrupt interface between two stoichiometric slabs in vacuum, at 0 K, with the film strained to the substrate. Indices are on the axes of each space group's standard setting. Each crystal was relaxed beforehand in r²SCAN+rVV10 in VASP. The learned potential PET-MAD ranked its faces and endings, and with D3 chose the arrangement, and but for magnetic metals and some other magnets set the film's thinning and inner displacements and each slab's far face, which DFT holds as they are. r²SCAN+rVV10 in our DFT code (PAW, 480 eV, dipole correction) relaxed up to 6 Å on each side of the interface, and the same atoms of each slab alone, for up to three pairs of endings. The values are those of the pair with the highest work of separation less the cost of its two cuts, which is the potential's less what the bare slabs gain in DFT. Band edges are those of the unstrained bulk crystals in HSE06, plus any spin–orbit shift from r²SCAN in VASP, lined up by the atoms' potentials in each slab's middle, and followed to the interface along any field there.", "check_against_measurements": {"summary": "The valence offsets were compared with published measurements on 103 pairs, whatever face was measured, and the conduction offsets on 40, many of them derived from measured gaps. They were 0.91 and 0.93 eV off (root mean square). Half of the valence offsets were within 0.38 eV, but 19 missed by over 1 eV, and the worst by 3.9 eV. Sorted afterwards, those with a face that is said to be made neutral by a partly filled plane, or with a warning of a field, did no better than predicting no change, and those with a gap of over 6 eV were about 1.2 eV off. The work and the dipole are unchecked. About a fifth of the library was added after this comparison: most of its magnets, ordered alloys and semimetals, every crystal of over 24 atoms, and those with Pr, Nd or a noble gas.", "properties": {"valence offset": {"bar": "missed, with a mean error in a change of 0.92 eV, against a bar of 0.35 and 1.76 for predicting no change", "least_change_taken_as_resolved": "0.95 eV"}, "conduction offset": {"bar": "missed, with a mean error in a change of 0.70 eV, against a bar of 0.35 and 1.42 for predicting no change", "least_change_taken_as_resolved": "0.95 eV"}}}, "warnings": ["Only those faces of Si₃N₄ that have small cells were tried, so it may have one of lower energy.", "Nothing tests how far the two crystals would react in time, or whether this interface could be grown. Other faces, endings or oxygen contents can give very different values."], "caution": "Some of these results are doubtful; see the notes after them.", "substrate": {"formula": "Si3N4", "space_group": "P31c", "lattice_lengths_A": [7.744, 7.744, 5.614], "face": "(10-10)", "cells_in_the_ending": 1, "outer_planes_before_relaxing": "N₂, Si₂N at 0.5 Å, Si at 1.1 Å, Si at 1.7 Å (the cut goes through a plane of N₄, and leaves it partly filled, with N₂)", "on_the_relaxed_bare_face": "each element's outermost atom lies at a depth of 0.0 Å for N and 0.7 Å for Si", "hse06_gap_eV": 6.14, "r2scan_rvv10_gap_without_spin_orbit_coupling_eV": 5.31, "spin_orbit_coupling_included": false, "bare_ionisation_energy_eV": 8.44, "bare_electron_affinity_eV": 2.29}, "film": {"formula": "ScF3", "space_group": "Pm-3m", "lattice_lengths_A": [4.032, 4.032, 4.032], "face": "(110)", "cells_in_the_ending": 1, "outer_planes_before_relaxing": "F, ScF at 1.4 Å, F₂ at 2.9 Å (the cut goes through a plane of F₂, and leaves it partly filled, with F)", "on_the_relaxed_bare_face": "each element's outermost atom lies at a depth of 0.0 Å for F and 1.8 Å for Sc", "note": "The lattice lengths are the unstrained crystal's, and the bare levels the strained film's.", "hse06_gap_eV": 8.79, "r2scan_rvv10_gap_without_spin_orbit_coupling_eV": 6.98, "spin_orbit_coupling_included": false, "bare_ionisation_energy_eV": 12.99, "bare_electron_affinity_eV": 4.2}, "fit": "2 cells of ScF₃(110) on 1 of Si₃N₄(10-10), with [1-10] along [0001], in 43.5 Å² and 140 atoms; the film is strained by −1.5% and −4.0% in the plane and +1.7% along its normal", "values": {"valence_offset_eV": -3.96, "conduction_offset_eV": -1.31, "work_of_separation_J_per_m2": 2.68, "shortest_distance_across_A": 1.65, "interface_dipole_eV": 0.59, "alignment": "staggered (type II), with the lower conduction edge in ScF₃ and the higher valence edge in Si₃N₄"}, "standard_errors": {}, "definitions": {"valence_offset_eV": "The film's valence edge less the substrate's.", "conduction_offset_eV": "The film's conduction edge less the substrate's.", "work_of_separation_J_per_m2": "The energy to part the interface into two relaxed slabs, with the film still strained.", "shortest_distance_across_A": "The shortest distance between an atom of the substrate and one of the film.", "interface_dipole_eV": "How far joining raises the film's levels against the substrate's, from where a common vacuum level puts them."}, "search": ["the learned potential PET-MAD, with D3's dispersion, relaxed 32 placings of 2 pairs of endings, and has a work of separation of 2.69 J/m² for this one", "Si₃N₄ ends, before relaxing and in one cell of its face, in N₂, Si₂N at 0.5 Å, Si at 1.1 Å, Si at 1.7 Å (the cut goes through a plane of N₄, and leaves it partly filled, with N₂)", "ScF₃ ends, before relaxing and in one cell of its face, in F, ScF at 1.4 Å, F₂ at 2.9 Å (the cut goes through a plane of F₂, and leaves it partly filled, with F)"], "other_endings": ["in the same DFT with Si₃N₄ ending in Si, SiN at 0.7 Å, N₄ at 1.2 Å, Si at 1.7 Å (the cut goes through a plane of Si₂, and leaves it partly filled, with Si), which ranks 0.61 J/m² behind: valence offset −4.35 eV, conduction offset −1.70 eV, dipole +1.98 eV and work of separation 1.84 J/m², with a bare ionisation energy of 6.66 eV for Si₃N₄ and F–Si nearest across (its joined cell's furthest atom, of F, moved 2.48 Å; less sure, for states deep in a bare slab's gap, a rearranged joined cell and a rearranged bare slab)"], "bonding": "shortest distance across 1.65 Å (F–Si, the film's atom first); contacts within 1.17 times their covalent radii and 0.7 Å of both atoms' shortest: F–Si 6.9 per nm² at 1.65–1.83 Å, Sc–N 4.6 per nm² at 2.02–2.06 Å", "structure": {"cell_A": [[5.614, 0.0, 0.0], [0.0, 7.744, 0.0], [0.0, 0.0, 53.76]], "symbols": "N N N Si Si Si Si N N N N N Si Si Si Si N N N N N Si Si Si Si N N N N N N Si Si Si Si N N N N N Si Si Si Si N N N N N Si Si Si Si N N N N N N Si Si Si Si N N N N N Si Si Si Si N N N N N Si Si Si Si N N N F Sc F F F Sc F F F Sc F F F Sc F F F Sc F F F Sc F F F Sc F F F Sc F F F Sc F F F Sc F F F Sc F F F Sc F F F Sc F F F Sc F F", "substrate_atoms": 84, "positions_from_the_learned_potential_A": [[2.78, 3.97, 7.31], [0.84, 6.24, 6.73], [1.52, 1.29, 6.92], [0.68, 0.01, 7.42], [1.84, 5.33, 7.61], [1.75, 2.57, 7.92], [4.16, 3.57, 8.58], [0.14, 2.8, 8.82], [3.02, 2.41, 9.12], [5.45, 0.0, 8.97], [1.54, 5.55, 9.29], [4.27, 5.07, 9.49], [5.6, 6.18, 9.74], [5.58, 1.43, 10.01], [2.8, 5.23, 10.41], [2.79, 2.24, 10.77], [1.44, 1.18, 10.98], [4.35, 1.65, 11.27], [2.49, 3.85, 11.38], [0.18, 6.54, 11.43], [2.99, 6.52, 11.52], [1.59, 7.45, 11.89], [4.45, 6.43, 12.47], [4.45, 1.63, 13.02], [2.81, 4.09, 13.04], [4.34, 4.9, 13.29], [3.02, 2.45, 13.57], [1.64, 7.74, 13.59], [4.45, 7.74, 13.59], [0.22, 2.45, 13.61], [1.53, 4.9, 13.9], [5.61, 4.09, 14.14], [1.64, 1.63, 14.17], [1.64, 6.43, 14.71], [4.45, 7.43, 15.29], [0.22, 6.5, 15.71], [3.02, 6.54, 15.73], [5.3, 3.87, 15.83], [1.53, 1.69, 15.9], [4.34, 1.16, 16.21], [5.61, 2.3, 16.48], [5.61, 5.22, 16.86], [2.81, 1.35, 17.03], [2.81, 6.17, 17.41], [1.53, 5.03, 17.68], [4.34, 5.56, 17.99], [2.49, 7.74, 18.06], [0.22, 2.66, 18.17], [3.02, 2.63, 18.19], [1.64, 3.56, 18.6], [4.45, 2.56, 19.18], [4.45, 5.5, 19.72], [2.81, 0.22, 19.75], [4.34, 1.03, 19.99], [3.02, 6.32, 20.28], [1.64, 3.87, 20.3], [4.45, 3.87, 20.3], [0.22, 6.32, 20.32], [1.53, 1.03, 20.6], [5.61, 0.22, 20.85], [1.64, 5.5, 20.88], [1.64, 2.56, 21.42], [4.45, 3.56, 22.0], [0.22, 2.63, 22.4], [3.03, 2.66, 22.43], [5.29, 0.0, 22.53], [1.53, 5.56, 22.6], [4.33, 5.03, 22.89], [5.6, 6.17, 23.18], [5.6, 1.36, 23.57], [2.81, 5.24, 23.73], [2.81, 2.33, 24.12], [1.52, 1.17, 24.39], [4.36, 1.75, 24.7], [2.49, 3.9, 24.76], [0.22, 6.5, 24.85], [3.05, 6.55, 24.83], [1.64, 7.41, 25.19], [4.44, 6.44, 25.91], [4.25, 1.58, 26.42], [2.96, 4.0, 26.43], [4.31, 4.97, 26.75], [3.06, 2.49, 27.06], [4.53, 0.02, 26.93], [1.32, 4.18, 47.03], [0.15, 4.17, 45.61], [5.26, 6.11, 45.84], [4.23, 4.17, 44.19], [1.43, 4.17, 44.12], [2.91, 4.17, 42.71], [2.82, 6.11, 42.7], [1.49, 4.17, 41.26], [4.3, 4.17, 41.26], [0.09, 4.17, 39.81], [0.09, 6.11, 39.81], [4.3, 4.17, 38.36], [1.49, 4.17, 38.36], [2.9, 4.17, 36.91], [2.9, 6.11, 36.91], [1.49, 4.17, 35.46], [4.3, 4.17, 35.46], [0.09, 4.17, 34.01], [0.09, 6.11, 34.01], [4.3, 4.17, 32.56], [1.49, 4.17, 32.56], [2.84, 4.14, 31.12], [2.91, 6.11, 30.79], [1.42, 3.83, 29.67], [4.26, 3.86, 29.69], [5.54, 4.22, 28.26], [0.22, 6.09, 28.99], [1.63, 4.76, 27.11], [1.32, 0.3, 47.03], [0.15, 0.3, 45.61], [5.26, 2.24, 45.84], [4.23, 0.3, 44.19], [1.43, 0.3, 44.12], [2.91, 0.3, 42.71], [2.82, 2.23, 42.7], [1.49, 0.3, 41.26], [4.3, 0.3, 41.26], [0.09, 0.3, 39.81], [0.09, 2.23, 39.81], [4.3, 0.3, 38.36], [1.49, 0.3, 38.36], [2.9, 0.3, 36.91], [2.9, 2.23, 36.91], [1.49, 0.3, 35.46], [4.3, 0.3, 35.46], [0.09, 0.3, 34.01], [0.09, 2.23, 34.01], [4.3, 0.3, 32.56], [1.49, 0.3, 32.56], [2.95, 0.33, 31.17], [2.87, 2.24, 31.45], [1.85, 0.66, 29.53], [4.57, 0.68, 29.91], [0.22, 0.23, 28.49], [0.09, 2.23, 27.35], [1.65, 7.61, 26.82]], "relaxed_positions_A": [[2.78, 3.97, 7.31], [0.84, 6.24, 6.73], [1.52, 1.29, 6.92], [0.68, 0.01, 7.42], [1.84, 5.33, 7.61], [1.75, 2.57, 7.92], [4.16, 3.57, 8.58], [0.14, 2.8, 8.82], [3.02, 2.41, 9.12], [5.45, 0.0, 8.97], [1.54, 5.55, 9.29], [4.27, 5.07, 9.49], [5.6, 6.18, 9.74], [5.58, 1.43, 10.01], [2.8, 5.23, 10.41], [2.79, 2.24, 10.77], [1.44, 1.18, 10.98], [4.35, 1.65, 11.27], [2.49, 3.85, 11.38], [0.18, 6.54, 11.43], [2.99, 6.52, 11.52], [1.59, 7.45, 11.89], [4.45, 6.43, 12.47], [4.45, 1.63, 13.02], [2.81, 4.09, 13.04], [4.34, 4.9, 13.29], [3.02, 2.45, 13.57], [1.64, 7.74, 13.59], [4.45, 7.74, 13.59], [0.22, 2.45, 13.61], [1.53, 4.9, 13.9], [5.61, 4.09, 14.14], [1.64, 1.63, 14.17], [1.64, 6.43, 14.71], [4.45, 7.43, 15.29], [0.22, 6.5, 15.71], [3.02, 6.54, 15.73], [5.3, 3.87, 15.83], [1.53, 1.69, 15.9], [4.34, 1.16, 16.21], [5.61, 2.3, 16.48], [5.61, 5.22, 16.86], [2.81, 1.35, 17.03], [2.81, 6.17, 17.41], [1.53, 5.03, 17.68], [4.34, 5.56, 17.99], [2.49, 7.74, 18.06], [0.22, 2.66, 18.17], [3.02, 2.63, 18.19], [1.64, 3.56, 18.6], [4.45, 2.56, 19.18], [4.45, 5.5, 19.72], [2.81, 0.22, 19.75], [4.34, 1.03, 19.99], [3.02, 6.32, 20.28], [1.64, 3.87, 20.3], [4.45, 3.87, 20.3], [0.22, 6.32, 20.32], [1.53, 1.03, 20.6], [5.61, 0.22, 20.85], [1.64, 5.5, 20.88], [1.64, 2.56, 21.42], [4.45, 3.56, 22.0], [0.22, 2.63, 22.41], [3.02, 2.66, 22.44], [5.3, 0.01, 22.54], [1.53, 5.55, 22.61], [4.33, 5.03, 22.9], [5.61, 6.17, 23.18], [5.61, 1.36, 23.58], [2.81, 5.23, 23.74], [2.81, 2.33, 24.13], [1.52, 1.18, 24.41], [4.36, 1.75, 24.71], [2.51, 3.89, 24.79], [0.23, 6.51, 24.86], [3.05, 6.55, 24.84], [1.64, 7.41, 25.2], [4.44, 6.45, 25.91], [4.28, 1.6, 26.44], [2.97, 4.01, 26.45], [4.31, 5.0, 26.78], [3.14, 2.52, 27.14], [4.53, 0.03, 26.94], [1.3, 4.2, 47.02], [0.13, 4.2, 45.6], [5.24, 6.13, 45.83], [4.22, 4.2, 44.18], [1.41, 4.2, 44.12], [2.89, 4.19, 42.7], [2.8, 6.13, 42.69], [1.48, 4.19, 41.26], [4.28, 4.19, 41.26], [0.07, 4.19, 39.81], [0.07, 6.13, 39.81], [4.28, 4.19, 38.36], [1.48, 4.19, 38.36], [2.88, 4.19, 36.91], [2.88, 6.13, 36.91], [1.48, 4.19, 35.46], [4.28, 4.19, 35.46], [0.07, 4.19, 34.01], [0.07, 6.13, 34.01], [4.28, 4.19, 32.56], [1.48, 4.19, 32.56], [2.81, 4.15, 31.09], [2.86, 6.14, 30.8], [1.41, 3.81, 29.68], [4.27, 3.87, 29.73], [5.51, 4.19, 28.24], [0.23, 6.06, 28.99], [1.63, 4.75, 27.13], [1.3, 0.33, 47.02], [0.13, 0.32, 45.6], [5.24, 2.26, 45.83], [4.22, 0.32, 44.18], [1.41, 0.32, 44.12], [2.89, 0.32, 42.7], [2.8, 2.26, 42.69], [1.48, 0.32, 41.26], [4.28, 0.32, 41.26], [0.07, 0.32, 39.81], [0.07, 2.26, 39.81], [4.28, 0.32, 38.36], [1.48, 0.32, 38.36], [2.88, 0.32, 36.91], [2.88, 2.26, 36.91], [1.48, 0.32, 35.46], [4.28, 0.32, 35.46], [0.07, 0.32, 34.01], [0.07, 2.26, 34.01], [4.28, 0.32, 32.56], [1.48, 0.32, 32.56], [2.93, 0.36, 31.14], [2.88, 2.26, 31.5], [1.81, 0.74, 29.54], [4.56, 0.68, 29.91], [0.21, 0.19, 28.48], [0.15, 2.21, 27.32], [1.66, 7.6, 26.84]], "largest_force_eV_per_A": 0.05}, "notes_on_the_results": {"warnings": ["Si₃N₄'s bare levels, and so the dipole, are those of its partly filled plane, and may be far from a real surface's. So may the line-up, where the crystals hardly bond.", "In the slab of ScF₃, the elements' potentials have shifted from the bulk's by amounts that differ by 0.42 eV, and their mean places its edges.", "ScF₃'s bare levels, and so the dipole, are those of its partly filled plane, and may be far from a real surface's. So may the line-up, where the crystals hardly bond.", "Alone, the slab of Si₃N₄ has rearranged, moving an atom of N by 1.2 Å. Its bare levels are that slab's, and the work is measured against it.", "Alone, the slab of ScF₃ has rearranged, moving an atom of F by 1.6 Å. Its bare levels are that slab's, and the work is measured against it."]}, "run_times": ["structure search with the learned potential PET-MAD and D3 (140 atoms): 784 s on 16 vCPUs (AMD EPYC).", "r²SCAN+rVV10 potentials and edges of a bulk crystal in our DFT code, 2 runs (4 to 28 atoms): 6 to 8 s each on 16 vCPUs (AMD EPYC).", "HSE06 band edges of a bulk crystal in our DFT code, 2 runs (4 to 28 atoms): 5 to 12 s each on 16 vCPUs (AMD EPYC).", "r²SCAN+rVV10 relaxation of a slab in our DFT code, 5 runs (56 to 140 atoms): 32 to 432 s each on 16 vCPUs (AMD EPYC, Intel Xeon).", "r²SCAN+rVV10 single point of a slab in our DFT code, 5 runs (56 to 140 atoms): 27 to 130 s each on 16 vCPUs (AMD EPYC)."]}